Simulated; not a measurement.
{"series": "Pairs of an interstitial H with a defect on a site of Cu in cuprite Cu2O, at the charge 0", "what_changes": "the partner", "about": "These values are gathered from the members' own records, and the series may have further members that aren't given here. A pair of members is compared in the methods that have both. The methods disagree on it if two put it in opposite orders, each by more than any stated margin, and it's otherwise too close to tell if one is within that margin. Signs are counted likewise. A percentage is null where the mean size is within the margin. Agreement between methods doesn't show that they're right.", "quantities": [{"quantity": "the relaxation volume, in Å³", "methods_and_checks": ["Plane-wave PAW DFT, from supercells' stresses, with each method on its own lattice. Against measurements, and as a share of their mean size, HSE06 missed the volumes of 12 dopants in Si, Ge, GaAs and diamond by 20% on average, the pressure shifts of 16 levels in Si, Ge, GaAs and InP by 19%, and the traceless dipoles of 6 defects in Si and diamond by 26%, with every clear sign right. Most of those levels' shifts are largely the band's own. No other host was checked, and so no oxide or nitride."], "members": [{"member": "Na on a site of Cu", "HSE06": 9.8, "DD-r²SCAN": 9.0, "r²SCAN": 8.9, "HSEsol": 9.2}, {"member": "Zn on a site of Cu", "HSE06": 5.3, "DD-r²SCAN": 4.1, "r²SCAN": 3.4}, {"member": "a vacancy of Cu", "HSE06": -11.4, "DD-r²SCAN": -14.6, "r²SCAN": -15.9}], "agreement": {"margin": 0.7, "all methods": {"on_each_member's_sign": {"agree": 3, "disagree": 0}, "on_each_pair's_order": {"agree": 3, "disagree": 0}}, "DD-r²SCAN against HSE06": {"on_each_member's_sign": {"agree": 3, "disagree": 0}, "on_each_pair's_order": {"agree": 3, "disagree": 0}, "mean_difference": -1.73, "mean_absolute_difference_as_percent_of_the_mean_size": 19.6, "mean_absolute_difference_in_changes_between_members_as_percent_of_their_mean_size": 11.3}, "r²SCAN against HSE06": {"on_each_member's_sign": {"agree": 3, "disagree": 0}, "on_each_pair's_order": {"agree": 3, "disagree": 0}, "mean_difference": -2.43, "mean_absolute_difference_as_percent_of_the_mean_size": 27.5, "mean_absolute_difference_in_changes_between_members_as_percent_of_their_mean_size": 17.0}}}]}